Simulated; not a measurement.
{"film": "amorphous InGaZnO₄ of low density (5.53 g/cm³)", "defect": "an oxygen vacancy", "series": "Oxygen vacancies in amorphous InGaZnO₄ of low density (5.53 g/cm³), from site to site", "method": "Plane-wave PAW DFT in our DFT code, at the one k-point (¼, ¼, ¼) and at the film's own fixed lattice. r²SCAN found the structures, with the middle of a smooth cutoff at 330 eV in the searches and then at 540 eV. HSE06, DD-PBE0 and HISS are single points at those structures, at 510 eV. DD-PBE0 has 1/ε∞ = 0.292 of exact exchange, by the film's calculated ε∞, and HISS is a double range-separated hybrid. An even number of electrons was relaxed without spin, and then tested for a lower magnetic state in r²SCAN, but in the hybrids only at saddles with a narrow gap. \"HSE06, relaxed\" is no single point, but has each structure converged again in HSE06. At each charge DFT relaxed starting structures about the site, and for a full shell that stayed there a learned potential proposed more. The lowest form at the site was taken, which needn't be the lowest in the cell. Where hops were searched, it then settled, step by step, into any lower minimum that it reaches with its electrons kept, either over less than 0.2 eV or, if that minimum is no hop away, by a way no higher than its lowest hop. Values are for the settled form unless they say otherwise. A vacancy lies at that O site of the perfect film which is left over when all O are matched to those by the least movement, so it can move while trapped electrons stay on some of the same metals. An ionised one often settles at another site, and its main level then includes that move. Annealing, which wasn't done, would let an ionised one find lower sites and the glass close up further about it, and so raise its levels. A hop moves an O or H by over 1.5 Å to another site, or changes what an H is bonded to. It keeps any trapped electrons at every minimum and saddle on its way, and in r²SCAN has a barrier back of at least 0.15 eV. Its barrier is r²SCAN's highest saddle over the start, with no zero-point energy or correction for images. Where it has several, those within 0.1 eV of that one were tested too, and some lower ones, as where its prefactor is large. Its rate adds the waiting time over any of them that lengthens the wait by a quarter or more in some method. An untested one may still be the slowest. A rate is along that one way, and counts no time in any minimum but the start. A hop's end may fall further. A single hop may be undone, so these aren't the activation energies of diffusion. Climbing-image nudged elastic bands (NEBs) ran towards the likeliest neighbouring minima. A saddle was sought at each hump, and any that converged was relaxed down both sides, until saddles, or NEBs with no hump, joined the two ends, or a few rounds had run. The lowest hops found are given, with each sort of end in turn. Rates are from harmonic transition-state theory with quantum modes and no thermal expansion, times Skodje and Truhlar's tunnelling factor for a parabolic barrier. A prefactor is one saddle's rate divided by exp(−barrier/kT), so it includes the zero-point energy, which the barrier leaves out. Every method's rate has r²SCAN's prefactor, in which any other mode within 15 cm⁻¹ of zero counts as 15. The modes are the whole cell's, at the lower cutoff. Structures and charges are r²SCAN's. In, Ga and Zn count as bonded to O within 2.65, 2.35 and 2.5 Å, and to H within 2.45, 2.2 and 2.25. A bond to O is broken or made if it passes that by 0.15 Å on both sides. Coordinates are in Å from the O, the vacant site, the H or the middle of two H.", "film's_making": "The film is modelled by 8 cubic, periodic and stoichiometric cells of 168 atoms, with no surface and no hydrogen of their own. A learned potential cooled each from a melt, at 10 K/ps from 1,900 to 700 K, in a swollen box that it then released, which left it less dense, with wider voids. r²SCAN relaxed the cells to zero pressure, though a cube keeps a shear stress of about 1 GPa, and aged them: it put a vacancy (neutral, and +2) or a proton at each O, or a hydride beside each metal atom, relaxed, undid that and relaxed again, and kept any form that was over 0.04 eV lower with no O–O or metal–metal bond. A wider search can still find lower ones. A sputtered or ALD film isn't made so, and its structure may differ.", "known_errors": "At 34 sites r²SCAN's search was repeated with twice the effort and another seed. Of their 50 lowest barriers, 37 stayed within 0.05 eV. The rest moved by a median of 24%, and three several-fold, mostly as the defect began in another form. At the full cutoff and with opposite finite differences, 12 hops' r²SCAN prefactors moved by 0.08 of a decade (root mean square; 20%), but the harmonic approximation itself wasn't tested. Converged again in cells eight times as large, in r²SCAN at the lower cutoff, 61 barriers moved by 0.10 eV (root mean square; 12% of their mean), and most where the defect rearranges the film widely. Nine more had saddles whose filled level lay over r²SCAN's conduction edge or within 0.3 eV of it, and at least four of those ionised. Even with their electrons kept at the defect, the nine fell by 25% on average (17% in HSE06 at those structures), and two by over 75%. At the same structures, 31 r²SCAN barriers differed in VASP by 0.05 eV (root mean square; 6%). Against the RPA at the same structures, 36 barriers of defects with H were on average 12% lower in r²SCAN, and 7 to 8% in HSE06 and DD-PBE0, while HISS's scattered by 12%. For 24 of bare vacancies, the root mean square difference was 5% in HSE06 and DD-PBE0, 10% in r²SCAN and 14% in HISS. ", "lab_check": "We found no measured barrier or rate that is known to be this defect's, so these values are unchecked. Models of films' anneals and transistors' drift that were built on like calculations have missed their tests against measurements.", "cell": {"atoms": "In24 Ga24 Zn24 O96", "side_Å": 12.94, "film's_density_g/cm³": 5.53}, "site": "cell 2, site 153 (InGa2Zn), an O that was chosen at random, apart from its cell's others", "charges": [{"charge": "+2", "start": {"vacant_O_site_in_the_perfect_film": {"its_metals_(and_how_many_O_each_has)": "Ga at 1.90 Å (4 O), Zn at 1.96 Å (4 O), Ga at 2.11 Å (5 O), In at 2.31 Å (6 O)", "Bader_charge_e": -1.3, "electron's_potential_energy_over_the_mean_at_O_eV": -0.16}}, "search": "12 relaxations at neighbouring places, 23 NEBs and 21 saddles", "hops": [{"hop": "the vacancy moves", "saddles_on_the_way": 2, "film's_change": {"furthest_move": "O by 2.77 Å", "move_over_0.5_Å": "2 O, 1 Zn and 1 In", "bonds_broken": "4 In–O and 1 Zn–O", "bonds_made": "1 In–O, 1 Ga–O and 4 Zn–O"}, "saddle": {"its_unstable_mode_moves_most": "O", "moving_O's_metals": "Ga at 1.87 Å (5 O), In at 2.11 Å (5 O)", "atoms_within_3.5_Å_of_the_moving_O_xyz": "O 0.00 0.00 0.00; Ga -0.52 0.85 1.58; In 0.95 1.56 -1.06; O 0.45 2.59 0.90; O -1.06 -0.90 2.50; O -2.17 1.52 1.14; In -0.95 -2.22 -1.61; O 1.69 0.21 -2.49; O 1.03 -2.71 -1.20; In -3.23 0.49 -0.32; In 2.44 -0.96 2.14; O 1.23 -2.58 1.96; O -0.29 2.44 -2.45", "imaginary_wavenumber_cm⁻¹": 75}, "end": {"metals_about_the_emptied_site": "In4"}, "end_over_the_start_eV": {"r²SCAN": 0.06, "HSE06": 0.16, "DD-PBE0": 0.23, "HISS": 0.37, "HSE06, relaxed": 0.15}, "barrier_eV": {"r²SCAN": 0.78, "HSE06": 1.0, "DD-PBE0": 1.1, "HISS": 1.36, "HSE06, relaxed": 0.99}, "barrier's_range_across_methods": {"eV": 0.59, "percent_of_their_mean": 56}, "zero-point_change_eV": -0.1, "rates": {"100 °C": {"prefactor_THz": 60.0, "log10_of_the_rate_per_second": {"r²SCAN": 3.3, "HSE06": 0.3, "DD-PBE0": -1.1, "HISS": -4.6, "HSE06, relaxed": 0.4}, "range_in_decades": 7.9}, "250 °C": {"prefactor_THz": 37.0, "log10_of_the_rate_per_second": {"r²SCAN": 6.1, "HSE06": 4.0, "DD-PBE0": 2.9, "HISS": 0.4, "HSE06, relaxed": 4.0}, "range_in_decades": 5.7}, "400 °C": {"prefactor_THz": 30.0, "log10_of_the_rate_per_second": {"r²SCAN": 7.7, "HSE06": 6.0, "DD-PBE0": 5.2, "HISS": 3.3, "HSE06, relaxed": 6.1}, "range_in_decades": 4.4}}}, {"hop": "the vacancy moves", "saddles_on_the_way": 2, "at_the_highest": "a rearrangement on the way", "film's_change": {"furthest_move": "O by 2.57 Å", "move_over_0.5_Å": "3 O, 1 Ga, 1 In and 3 Zn", "bonds_broken": "2 In–O, 2 Ga–O and 3 Zn–O", "bonds_made": "1 In–O, 2 Ga–O and 4 Zn–O"}, "saddle": {"its_unstable_mode_moves_most": "Ga", "moving_O's_metals": "Ga at 1.86 Å (4 O), In at 2.08 Å (5 O), In at 2.42 Å (6 O)", "atoms_within_3.5_Å_of_the_moving_O_xyz": "O 0.00 0.00 0.00; Ga -1.70 0.21 0.72; In 0.88 -1.85 0.33; Ga 0.71 2.26 0.00; In -0.52 0.83 -2.21; O -1.01 2.27 -0.60; O 1.56 1.76 -1.53; O -1.29 1.13 2.23; O 2.38 -1.51 -1.07; O -2.21 -1.58 1.36; O -0.31 -2.68 -1.73; O -3.31 0.71 0.06; O -2.33 -0.52 -2.45", "imaginary_wavenumber_cm⁻¹": 62}, "end": {"metals_about_the_emptied_site": "In2GaZn"}, "end_over_the_start_eV": {"r²SCAN": 0.82, "HSE06": 0.96, "DD-PBE0": 1.02, "HISS": 1.2, "HSE06, relaxed": 0.96}, "barrier_eV": {"r²SCAN": 1.0, "HSE06": 1.13, "DD-PBE0": 1.19, "HISS": 1.39, "HSE06, relaxed": 1.13}, "barrier's_range_across_methods": {"eV": 0.39, "percent_of_their_mean": 33}, "zero-point_change_eV": -0.06, "rates": {"100 °C": {"prefactor_THz": 47.0, "log10_of_the_rate_per_second": {"r²SCAN": 0.2, "HSE06": -1.6, "DD-PBE0": -2.4, "HISS": -5.1, "HSE06, relaxed": -1.7}, "range_in_decades": 5.2}, "250 °C": {"prefactor_THz": 36.0, "log10_of_the_rate_per_second": {"r²SCAN": 3.9, "HSE06": 2.6, "DD-PBE0": 2.1, "HISS": 0.2, "HSE06, relaxed": 2.6}, "range_in_decades": 3.7}, "400 °C": {"prefactor_THz": 32.0, "log10_of_the_rate_per_second": {"r²SCAN": 6.0, "HSE06": 5.0, "DD-PBE0": 4.6, "HISS": 3.1, "HSE06, relaxed": 5.0}, "range_in_decades": 2.9}}}, {"hop": "the vacancy moves", "saddles_on_the_way": 2, "film's_change": {"furthest_move": "O by 1.72 Å", "move_over_0.5_Å": "3 O, 2 Zn and 1 Ga", "bonds_broken": "1 In–O, 2 Ga–O and 3 Zn–O", "bonds_made": "1 In–O, 3 Ga–O and 3 Zn–O"}, "saddle": {"its_unstable_mode_moves_most": "Ga", "moving_O's_metals": "Ga at 1.91 Å (4 O), Ga at 1.98 Å (4 O), Zn at 2.10 Å (4 O)", "atoms_within_3.5_Å_of_the_moving_O_xyz": "O 0.00 0.00 0.00; Ga -0.74 -1.64 -0.64; Ga 1.89 0.14 -0.56; Zn -1.11 1.60 -0.79; Ga -1.03 0.89 2.15; O 0.70 -2.17 -1.61; O -2.25 -0.96 -1.35; O -1.22 2.29 1.08; O 2.39 1.62 0.40; O 2.58 -1.35 0.39; Zn 1.39 -1.30 2.32; O 0.10 -0.02 3.25; O 2.33 0.06 -2.41; O 0.00 3.06 -1.44; O -1.18 -3.23 0.31", "imaginary_wavenumber_cm⁻¹": 90}, "end": {"metals_about_the_emptied_site": "Ga2Zn"}, "end_over_the_start_eV": {"r²SCAN": 0.8, "HSE06": 0.95, "DD-PBE0": 1.03, "HISS": 1.25, "HSE06, relaxed": 0.94}, "barrier_eV": {"r²SCAN": 1.04, "HSE06": 1.24, "DD-PBE0": 1.34, "HISS": 1.6, "HSE06, relaxed": 1.24}, "barrier's_range_across_methods": {"eV": 0.56, "percent_of_their_mean": 44}, "zero-point_change_eV": -0.11, "rates": {"100 °C": {"prefactor_THz": 34.0, "log10_of_the_rate_per_second": {"r²SCAN": -0.5, "HSE06": -3.2, "DD-PBE0": -4.6, "HISS": -8.1, "HSE06, relaxed": -3.2}, "range_in_decades": 7.6}, "250 °C": {"prefactor_THz": 20.0, "log10_of_the_rate_per_second": {"r²SCAN": 3.3, "HSE06": 1.4, "DD-PBE0": 0.4, "HISS": -2.1, "HSE06, relaxed": 1.4}, "range_in_decades": 5.4}, "400 °C": {"prefactor_THz": 16.0, "log10_of_the_rate_per_second": {"r²SCAN": 5.4, "HSE06": 3.9, "DD-PBE0": 3.2, "HISS": 1.2, "HSE06, relaxed": 3.9}, "range_in_decades": 4.2}}}]}, {"charge": "0", "start": {"vacant_O_site_in_the_perfect_film": {"its_metals_(and_how_many_O_each_has)": "Ga at 1.90 Å (4 O), Zn at 1.96 Å (4 O), Ga at 2.11 Å (5 O), In at 2.31 Å (6 O)", "Bader_charge_e": -1.3, "electron's_potential_energy_over_the_mean_at_O_eV": -0.16}, "trapped_electrons": {"of_the_highest_filled_level": "Zn with 2 O has 23% (and gains 0.55 e), Ga with 3 O has 18% (and gains 0.58 e)", "closest_of_those_metals": "Zn–Ga at 2.51 Å, against 3.38 in the perfect film"}}, "search": "13 relaxations at neighbouring places, 13 NEBs and 21 saddles", "ionising": "It can give electrons to the conduction band. In r²SCAN the lowest such way found has its top 0.17 eV over the start. That is only an upper bound, and has no rate, since the band lies well over its true edge at this k-point.", "hops": "None with a converged saddle and its electrons trapped all the way was found within about 3.5 eV, which doesn't show that there is none."}], "note_on_the_runs": "A run of rough relaxations has up to four, with the time of all and the steps of the longest.", "run_times": ["rough r²SCAN relaxations of a search, in our DFT code, 7 runs (167 atoms): 56 to 622 s each on 8 vCPUs (AMD EPYC).", "rough r²SCAN bands, with their saddles and descents, in our DFT code, 36 runs (167 atoms): 94 to 1,265 s each on 8 vCPUs (AMD EPYC, Intel Xeon).", "r²SCAN saddle search and single point, in our DFT code, 4 runs (167 atoms): 281 to 385 s each on 8 vCPUs (AMD EPYC).", "single points in HSE06, DD-PBE0, HISS, with the search for lower states, in our DFT code, 6 runs (167 atoms): 37 to 47 s each on one H200.", "HSE06 saddle search and single point, in our DFT code, 3 runs (167 atoms): 28 to 35 s each on one H200.", "r²SCAN relaxation and single point, in our DFT code, 3 runs (167 atoms): 163 to 240 s each on 8 vCPUs (AMD EPYC).", "HSE06 relaxation and single point, in our DFT code, 3 runs (167 atoms): 21 to 31 s each on one H200.", "the whole cell's rough r²SCAN force constants, by finite differences, in our DFT code, 4 runs (167 atoms): 162 to 188 s each on one H200."]}